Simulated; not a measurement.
{"formula": "Y4Cu5As8", "space_group": "Amm2", "property": "Bader charges", "method": {"name": "r²SCAN, with Bader's analysis of the density", "program": "our DFT code", "known_error": "In our tests on over 100 crystals, our DFT code's and VASP's mean charges of an element differed by 0.01 e in the median, and by about 0.3 e at most, in perchlorates, where our DFT code's match a calculation with all the electrons."}, "notes": ["Sites are numbered by element in the order of the structure's list, and are given only where an element's atoms differ by 0.05 e or more.", "A Bader charge is not an oxidation state: in a salt it's usually smaller, and in an alloy it also counts how the atoms share the space.", "Our own script averages the atoms' charges, and gives any maximum of the density on a bond between two like atoms of a non-metal or metalloid to those atoms.", "Electrons between the atoms, as in an electride, count as an atom's unless the density has a maximum there."], "structure": {"cell": {"a": 5.61, "b": 5.607, "c": 19.783}, "sites": [["Y", "2a", 0, 0, -0.0003], ["Y", "2a", 0, 0, 0.2408], ["Y", "2b", 0.5, 0, 0.5], ["Y", "2b", 0.5, 0, 0.7404], ["Cu", "2a", 0, 0, 0.558], ["Cu", "8f", 0.2588, 0.2397, 0.8698], ["As", "2a", 0, 0, 0.4396], ["As", "2a", 0, 0, 0.7915], ["As", "2b", 0.5, 0, 0.2926], ["As", "2b", 0.5, 0, 0.9516], ["As", "8f", 0.2648, 0.2339, 0.1228]], "relaxed_in": "r²SCAN", "starting_structure": "a guess, made by putting other elements into another crystal's structure, and relaxing or resizing it with learned potentials"}, "values": {"mean_charges_e": {"Y": 1.78, "Cu": 0.06, "As": -0.93}, "charges_of_unlike_sites_e": {"Cu1": -0.06, "Cu2": 0.09, "As1": -1.12, "As2": -1.21, "As3": -1.21, "As4": -1.21, "As5": -0.66}, "mean_basin_volumes_Å3": {"Y": 15.2, "Cu": 13.2, "As": 23.1}}, "ground_state": {"method": "r²SCAN", "program": "our DFT code", "energy_above_hull_meV_per_atom": 42, "magnetic_order": "none"}, "run_times": {"this_property": ["Our DFT code, r²SCAN single point with Bader charges (17 atoms, 280 k-points): 51 s on 16 vCPUs (Intel Xeon)."]}}